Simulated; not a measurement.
{"material": "Fm-3m ZrN(100) on P6₃mc Al₄SiC₄(10-10)", "family": "metals on semiconductors and insulators", "design": {"substrate": "Al4SiC4", "film": "ZrN", "fit": 1}, "method": "One abrupt interface between two stoichiometric slabs in vacuum, at 0 K, with the film strained to the substrate. Indices are on the axes of each space group's standard setting. Each crystal was relaxed beforehand in r²SCAN+rVV10 in VASP. The learned potential PET-MAD ranked its faces and endings, and with D3 chose the arrangement, and but for magnetic metals and some other magnets set the film's thinning and inner displacements and each slab's far face, which DFT holds as they are. r²SCAN+rVV10 in our DFT code (PAW, 480 eV, dipole correction) relaxed up to 6 Å on each side of the interface, and the same atoms of each slab alone, for up to three pairs of endings. The values are those of the pair with the highest work of separation less the cost of its two cuts, which is the potential's less what the bare slabs gain in DFT. Band edges are those of the unstrained bulk crystals in HSE06, plus any spin–orbit shift from r²SCAN in VASP, lined up by the atoms' potentials in each slab's middle, and followed to the interface along any field there.", "check_against_measurements": {"summary": "The barriers were compared with published measurements on 249 pairs, whatever face was measured and with a pair's two barriers related by its measured gap, and were 0.45 eV off for electrons and 0.53 for holes (root mean square), with the largest misses on wide gaps. Their differences between two substrates under one metal beat predicting none, though for electrons only narrowly without the gaps of over 5 eV, but those between two metals on one substrate didn't: they were 0.44 eV off against 0.38, though 70% of those measured at 0.2 eV or more had the right sign. The works were compared with those of 62 pairs, mostly from liquid drops on ceramics or glass and then raised by 28% (the median by which the solid metals' calculated surface energies exceed their liquids' measured surface tensions), and were 0.76 J/m² too high on average, most of all on nitrides, SiC and diamond, and their differences were worse than predicting none (1.04 against 0.54 J/m²). The dipole is unchecked. Where two metals' barriers were calculated to differ by 0.65 eV or more, the measured difference was typically a third of that, so a ranking of metals is the calculation's, and may not hold in real contacts. The 25 electron barriers that were calculated at 0.6 eV or less, with 1.5 eV or more for holes, were 0.5 eV too low on average. About a fifth of the library was added after this comparison: most of its magnets, ordered alloys and semimetals, every crystal of over 24 atoms, and those with Pr, Nd or a noble gas. Eleven electron barriers with those metals, seven of them Cr's, were then 0.77 eV off, or 0.43 without Cr on BN, which was 2.2 eV too low. Three more were stopped unfinished.", "properties": {"electron barrier": {"bar": "missed, with an error in a change of substrate of 0.63 eV, against a bar of 0.40 and 1.31 for predicting no change", "least_change_taken_as_resolved": "0.65 eV"}, "hole barrier": {"bar": "missed, with an error in a change of substrate of 0.80 eV, against a bar of 0.40 and 1.71 for predicting no change", "least_change_taken_as_resolved": "0.8 eV"}}, "failed": {"a barrier's change between two metals on one substrate": "an error of 0.44 eV, against a bar of 0.40 and 0.38 for predicting no change", "work of separation": "an error in a change of 1.04 J/m², against a bar of 0.45 and 0.54 for predicting no change"}}, "known_limit": "Against measurements of liquid metals on crystals with a gap, this method's works of separation did worse than predicting no change. They are those of ideal, clean faces, and can be many times the measured ones, above all on diamond, SiC and nitrides.", "warnings": ["Nothing tests how far the two crystals would react in time, or whether this interface could be grown. Other faces, endings or oxygen contents can give very different values."], "caution": "Some of these results are doubtful; see the notes after them.", "substrate": {"formula": "Al4SiC4", "space_group": "P6_3mc", "lattice_lengths_A": [3.27, 3.27, 21.644], "face": "(10-10)", "cells_in_the_ending": 1, "outer_planes_before_relaxing": "Al₃C₂, Al₂Si₂C₄ at 0.9 Å, Al₃C₂ at 1.9 Å, Al₃C₂ at 2.8 Å", "on_the_relaxed_bare_face": "each element's outermost atom lies at a depth of 0.0 Å for C, 0.0 Å for Al and 1.1 Å for Si", "hse06_gap_eV": 1.93, "r2scan_rvv10_gap_without_spin_orbit_coupling_eV": 1.44, "spin_orbit_coupling_included": false, "bare_ionisation_energy_eV": 5.06, "bare_electron_affinity_eV": 3.13}, "film": {"formula": "ZrN", "space_group": "Fm-3m", "lattice_lengths_A": [4.58, 4.58, 4.58], "face": "(100)", "cells_in_the_ending": 1, "outer_planes_before_relaxing": "ZrN, ZrN at 2.3 Å", "on_the_relaxed_bare_face": "each element's outermost atom lies at a depth of 0.0 Å for N and 0.2 Å for Zr", "note": "The lattice lengths are the unstrained crystal's, and the bare levels the strained film's.", "bare_work_function_eV": 2.11}, "fit": "7 cells of ZrN(100) on 1 of Al₄SiC₄(10-10), with [011] along [1-210], in 70.8 Å² and 228 atoms; the film is strained by +1.0% and −4.5% in the plane and +0.7% along its normal", "values": {"electron_barrier_eV": 0.53, "hole_barrier_eV": 1.4, "work_of_separation_J_per_m2": 2.08, "shortest_distance_across_A": 1.94, "interface_dipole_eV": -1.55}, "standard_errors": {}, "definitions": {"electron_barrier_eV": "The substrate's conduction edge less the Fermi level.", "hole_barrier_eV": "The Fermi level less the substrate's valence edge.", "work_of_separation_J_per_m2": "The energy to part the interface into two relaxed slabs, with the film still strained.", "shortest_distance_across_A": "The shortest distance between an atom of the substrate and one of the film.", "interface_dipole_eV": "How far joining raises the film's levels against the substrate's, from where a common vacuum level puts them."}, "search": ["the learned potential PET-MAD, with D3's dispersion, relaxed 32 placings, and has a work of separation of 2.03 J/m² for this one", "Al₄SiC₄ ends, before relaxing and in one cell of its face, in Al₃C₂, Al₂Si₂C₄ at 0.9 Å, Al₃C₂ at 1.9 Å, Al₃C₂ at 2.8 Å", "ZrN ends, before relaxing and in one cell of its face, in ZrN, ZrN at 2.3 Å"], "other_endings": [], "bonding": "shortest distance across 1.94 Å (N–Al, the film's atom first); contacts within 1.17 times their covalent radii and 0.7 Å of both atoms' shortest: N–Al 4.2 per nm² at 1.94–2.11 Å, Zr–C 11.3 per nm² at 2.51–2.92 Å, Zr–Si 2.8 per nm² at 2.66–2.98 Å, Zr–Al 4.2 per nm² at 2.83–3.44 Å", "structure": {"cell_A": [[3.27, 0.0, 0.0], [0.0, 21.644, 0.0], [0.0, 0.0, 50.4]], "symbols": "Al Al Al C C Al Al Si Si C C C C Al Al Al C C Al Al Al C C Al Al Si Si C C C C Al Al Al C C Al Al Al C C Al Al Si Si C C C C Al Al Al C C Al Al Al C C Al Al Si Si C C C C Al Al Al C C Al Al Al C C Al Al Si Si C C C C Al Al Al C C Al Al Al C C Al Al Si Si C C C C Al Al Al C C Al Al Al C C Al Al Si Si C C C C Al Al Al C C Al Al Al C C Al Al Si Si C C C C Al Al Al C C Zr N Zr N Zr N Zr N Zr N Zr N Zr N Zr N Zr N Zr N Zr N Zr N Zr N Zr N Zr N Zr N Zr N Zr N Zr N Zr N Zr N Zr N Zr N Zr N Zr N Zr N Zr N Zr N Zr N Zr N Zr N Zr N Zr N Zr N Zr N Zr N Zr N Zr N Zr N Zr N Zr N Zr N", "substrate_atoms": 144, "positions_from_the_learned_potential_A": [[3.27, 9.3, 7.57], [3.26, 4.3, 8.0], [3.27, 13.11, 7.85], [3.27, 6.15, 8.05], [3.27, 11.26, 7.55], [1.63, 21.41, 8.48], [1.63, 11.01, 8.54], [1.63, 17.73, 8.93], [1.63, 6.82, 8.62], [1.64, 19.44, 8.5], [1.63, 8.72, 8.39], [1.63, 14.05, 8.72], [1.63, 3.31, 8.73], [3.27, 19.76, 9.5], [3.27, 15.06, 9.53], [3.27, 2.26, 9.46], [3.27, 17.05, 9.61], [3.27, 0.3, 9.28], [1.63, 9.03, 10.37], [1.64, 4.34, 10.52], [1.64, 13.1, 10.55], [1.64, 6.32, 10.59], [1.63, 11.21, 10.47], [3.27, 0.04, 11.32], [3.27, 10.83, 11.41], [3.27, 17.68, 11.53], [3.27, 6.87, 11.45], [3.27, 19.52, 11.4], [3.27, 8.74, 11.38], [3.27, 14.15, 11.47], [3.27, 3.29, 11.45], [1.63, 19.9, 12.36], [1.63, 15.11, 12.39], [1.63, 2.33, 12.35], [1.63, 17.08, 12.39], [1.63, 0.39, 12.28], [0.0, 9.04, 13.31], [0.0, 4.31, 13.31], [0.0, 13.14, 13.31], [0.0, 6.26, 13.31], [0.0, 11.23, 13.31], [1.64, 0.05, 14.25], [1.64, 10.88, 14.25], [1.64, 17.68, 14.25], [1.64, 6.86, 14.25], [1.64, 19.54, 14.25], [1.64, 8.71, 14.25], [1.64, 14.15, 14.25], [1.64, 3.33, 14.25], [0.0, 19.86, 15.19], [0.0, 15.13, 15.19], [0.0, 2.32, 15.19], [0.0, 17.09, 15.19], [0.0, 0.41, 15.19], [1.64, 9.04, 16.14], [1.64, 4.31, 16.14], [1.64, 13.14, 16.14], [1.64, 6.26, 16.14], [1.64, 11.23, 16.14], [0.0, 0.05, 17.08], [0.0, 10.88, 17.08], [0.0, 17.68, 17.08], [0.0, 6.86, 17.08], [0.0, 19.54, 17.08], [0.0, 8.71, 17.08], [0.0, 14.15, 17.08], [0.0, 3.33, 17.08], [1.63, 19.86, 18.03], [1.63, 15.13, 18.03], [1.63, 2.32, 18.03], [1.63, 17.09, 18.03], [1.63, 0.41, 18.03], [0.0, 9.04, 18.97], [0.0, 4.31, 18.97], [0.0, 13.14, 18.97], [0.0, 6.26, 18.97], [0.0, 11.23, 18.97], [1.63, 0.05, 19.91], [1.63, 10.88, 19.91], [1.63, 17.68, 19.91], [1.63, 6.86, 19.91], [1.63, 19.54, 19.91], [1.63, 8.71, 19.91], [1.63, 14.15, 19.91], [1.63, 3.33, 19.91], [3.27, 19.86, 20.86], [3.27, 15.13, 20.86], [3.27, 2.32, 20.86], [3.27, 17.09, 20.86], [3.27, 0.41, 20.86], [1.64, 9.04, 21.8], [1.64, 4.31, 21.8], [1.64, 13.14, 21.8], [1.64, 6.26, 21.8], [1.64, 11.23, 21.8], [0.0, 0.05, 22.74], [0.0, 10.88, 22.74], [0.0, 17.68, 22.74], [0.0, 6.86, 22.74], [0.0, 19.54, 22.74], [0.0, 8.71, 22.74], [0.0, 14.15, 22.74], [0.0, 3.33, 22.74], [1.63, 19.86, 23.69], [1.63, 15.13, 23.69], [1.63, 2.32, 23.69], [1.63, 17.09, 23.69], [1.63, 0.41, 23.69], [0.0, 9.04, 24.65], [0.0, 4.35, 24.55], [0.0, 13.12, 24.63], [0.0, 6.29, 24.59], [0.0, 11.21, 24.67], [1.64, 0.01, 25.55], [1.64, 10.8, 25.62], [1.63, 17.68, 25.55], [1.63, 6.88, 25.51], [1.64, 19.56, 25.67], [1.64, 8.71, 25.65], [1.64, 14.12, 25.55], [1.64, 3.38, 25.5], [0.0, 19.88, 26.7], [0.0, 15.08, 26.52], [0.0, 2.4, 26.36], [0.0, 17.08, 26.43], [0.0, 0.46, 26.43], [1.64, 8.95, 27.61], [1.64, 4.36, 27.42], [1.64, 12.99, 27.4], [1.64, 6.31, 27.32], [1.64, 11.1, 27.54], [0.0, 0.64, 28.26], [0.0, 10.79, 28.48], [0.0, 17.52, 28.31], [0.0, 6.83, 28.27], [0.0, 19.43, 28.7], [0.0, 8.68, 28.73], [0.0, 13.92, 28.31], [0.0, 3.34, 28.29], [1.64, 20.31, 29.27], [1.64, 14.83, 29.11], [1.64, 2.55, 29.27], [1.64, 16.74, 29.0], [1.64, 0.63, 29.25], [1.64, 2.38, 42.64], [0.01, 0.83, 42.85], [0.0, 3.92, 40.44], [1.64, 2.38, 40.47], [1.64, 2.38, 38.15], [0.0, 3.92, 38.15], [0.0, 3.92, 35.84], [1.64, 2.38, 35.84], [1.64, 2.4, 33.52], [0.0, 3.96, 33.47], [0.0, 4.08, 31.28], [1.64, 2.51, 31.21], [1.64, 20.93, 42.64], [0.01, 19.38, 42.85], [0.0, 0.83, 40.44], [1.64, 20.93, 40.47], [1.64, 20.93, 38.15], [0.0, 0.83, 38.15], [0.0, 0.83, 35.84], [1.64, 20.93, 35.84], [1.64, 20.94, 33.59], [0.0, 0.84, 33.47], [0.0, 0.78, 31.18], [1.64, 20.79, 31.33], [1.64, 17.84, 42.64], [0.01, 16.29, 42.85], [0.0, 19.38, 40.44], [1.64, 17.83, 40.47], [1.64, 17.84, 38.15], [0.0, 19.38, 38.15], [0.0, 19.38, 35.84], [1.64, 17.84, 35.84], [1.64, 17.78, 33.62], [0.0, 19.36, 33.59], [0.0, 19.31, 31.42], [1.64, 17.85, 31.44], [1.64, 14.74, 42.64], [0.01, 13.2, 42.85], [0.0, 16.29, 40.44], [1.64, 14.74, 40.47], [1.64, 14.74, 38.15], [0.0, 16.29, 38.15], [0.0, 16.29, 35.84], [1.64, 14.74, 35.84], [1.64, 14.72, 33.49], [0.01, 16.25, 33.44], [0.0, 16.4, 31.03], [1.64, 14.7, 31.1], [1.64, 11.65, 42.64], [0.01, 10.11, 42.85], [0.0, 13.2, 40.44], [1.64, 11.65, 40.47], [1.64, 11.65, 38.15], [0.0, 13.2, 38.15], [0.0, 13.2, 35.84], [1.64, 11.65, 35.84], [1.64, 11.66, 33.53], [0.01, 13.19, 33.39], [0.0, 13.08, 31.1], [1.64, 11.62, 31.27], [1.64, 8.56, 42.64], [0.01, 7.02, 42.85], [0.0, 10.1, 40.44], [1.64, 8.56, 40.47], [1.64, 8.56, 38.15], [0.0, 10.11, 38.15], [0.0, 10.11, 35.84], [1.64, 8.56, 35.84], [1.64, 8.56, 33.57], [0.01, 10.1, 33.49], [0.0, 10.04, 31.22], [1.64, 8.55, 31.38], [1.64, 5.47, 42.64], [0.01, 3.92, 42.85], [0.0, 7.01, 40.44], [1.64, 5.47, 40.47], [1.64, 5.47, 38.15], [0.0, 7.01, 38.15], [0.0, 7.01, 35.84], [1.64, 5.47, 35.84], [1.64, 5.51, 33.55], [0.01, 7.04, 33.51], [0.0, 7.11, 30.97], [1.64, 5.55, 31.26]], "relaxed_positions_A": [[3.27, 9.3, 7.57], [3.26, 4.3, 8.0], [3.27, 13.11, 7.85], [3.27, 6.15, 8.05], [3.27, 11.26, 7.55], [1.63, 21.41, 8.48], [1.63, 11.01, 8.54], [1.63, 17.73, 8.93], [1.63, 6.82, 8.62], [1.64, 19.44, 8.5], [1.63, 8.72, 8.39], [1.63, 14.05, 8.72], [1.63, 3.31, 8.73], [3.27, 19.76, 9.5], [3.27, 15.06, 9.53], [3.27, 2.26, 9.46], [3.27, 17.05, 9.61], [3.27, 0.3, 9.28], [1.63, 9.03, 10.37], [1.64, 4.34, 10.52], [1.64, 13.1, 10.55], [1.64, 6.32, 10.59], [1.63, 11.21, 10.47], [3.27, 0.04, 11.32], [3.27, 10.83, 11.41], [3.27, 17.68, 11.53], [3.27, 6.87, 11.45], [3.27, 19.52, 11.4], [3.27, 8.74, 11.38], [3.27, 14.15, 11.47], [3.27, 3.29, 11.45], [1.63, 19.9, 12.36], [1.63, 15.11, 12.39], [1.63, 2.33, 12.35], [1.63, 17.08, 12.39], [1.63, 0.39, 12.28], [0.0, 9.04, 13.31], [0.0, 4.31, 13.31], [0.0, 13.14, 13.31], [0.0, 6.26, 13.31], [0.0, 11.23, 13.31], [1.64, 0.05, 14.25], [1.64, 10.88, 14.25], [1.64, 17.68, 14.25], [1.64, 6.86, 14.25], [1.64, 19.54, 14.25], [1.64, 8.71, 14.25], [1.64, 14.15, 14.25], [1.64, 3.33, 14.25], [0.0, 19.86, 15.19], [0.0, 15.13, 15.19], [0.0, 2.32, 15.19], [0.0, 17.09, 15.19], [0.0, 0.41, 15.19], [1.64, 9.04, 16.14], [1.64, 4.31, 16.14], [1.64, 13.14, 16.14], [1.64, 6.26, 16.14], [1.64, 11.23, 16.14], [0.0, 0.05, 17.08], [0.0, 10.88, 17.08], [0.0, 17.68, 17.08], [0.0, 6.86, 17.08], [0.0, 19.54, 17.08], [0.0, 8.71, 17.08], [0.0, 14.15, 17.08], [0.0, 3.33, 17.08], [1.63, 19.86, 18.03], [1.63, 15.13, 18.03], [1.63, 2.32, 18.03], [1.63, 17.09, 18.03], [1.63, 0.41, 18.03], [0.0, 9.04, 18.97], [0.0, 4.31, 18.97], [0.0, 13.14, 18.97], [0.0, 6.26, 18.97], [0.0, 11.23, 18.97], [1.63, 0.05, 19.91], [1.63, 10.88, 19.91], [1.63, 17.68, 19.91], [1.63, 6.86, 19.91], [1.63, 19.54, 19.91], [1.63, 8.71, 19.91], [1.63, 14.15, 19.91], [1.63, 3.33, 19.91], [3.27, 19.86, 20.86], [3.27, 15.13, 20.86], [3.27, 2.32, 20.86], [3.27, 17.09, 20.86], [3.27, 0.41, 20.86], [1.64, 9.04, 21.8], [1.64, 4.31, 21.8], [1.64, 13.14, 21.8], [1.64, 6.26, 21.8], [1.64, 11.23, 21.8], [0.0, 0.05, 22.74], [0.0, 10.88, 22.74], [0.0, 17.68, 22.74], [0.0, 6.86, 22.74], [0.0, 19.54, 22.74], [0.0, 8.71, 22.74], [0.0, 14.15, 22.74], [0.0, 3.33, 22.74], [1.63, 19.86, 23.69], [1.63, 15.13, 23.69], [1.63, 2.32, 23.69], [1.63, 17.09, 23.69], [1.63, 0.41, 23.69], [0.0, 9.03, 24.66], [0.0, 4.35, 24.56], [0.0, 13.13, 24.64], [0.0, 6.3, 24.59], [0.0, 11.21, 24.68], [1.64, 0.01, 25.56], [1.64, 10.79, 25.64], [1.64, 17.68, 25.56], [1.64, 6.88, 25.52], [1.64, 19.56, 25.67], [1.64, 8.72, 25.67], [1.64, 14.12, 25.55], [1.64, 3.38, 25.5], [0.0, 19.86, 26.71], [0.0, 15.1, 26.54], [0.0, 2.4, 26.37], [0.0, 17.09, 26.43], [0.0, 0.46, 26.44], [1.64, 8.93, 27.66], [1.64, 4.36, 27.43], [1.64, 13.0, 27.41], [1.64, 6.31, 27.33], [1.64, 11.11, 27.57], [0.0, 0.64, 28.27], [0.0, 10.8, 28.48], [0.0, 17.51, 28.34], [0.0, 6.77, 28.33], [0.0, 19.41, 28.73], [0.0, 8.7, 28.78], [0.0, 13.92, 28.31], [0.0, 3.32, 28.28], [1.64, 20.31, 29.3], [1.64, 14.84, 29.13], [1.64, 2.55, 29.29], [1.64, 16.73, 29.0], [1.64, 0.63, 29.27], [1.64, 2.35, 42.66], [0.0, 0.8, 42.87], [-0.0, 3.89, 40.46], [1.64, 2.35, 40.49], [1.64, 2.35, 38.17], [0.0, 3.89, 38.17], [0.0, 3.89, 35.87], [1.64, 2.35, 35.87], [1.64, 2.37, 33.55], [0.0, 3.94, 33.49], [0.0, 4.06, 31.3], [1.64, 2.52, 31.23], [1.64, 20.9, 42.66], [0.0, 19.35, 42.87], [-0.0, 0.8, 40.46], [1.64, 20.9, 40.49], [1.64, 20.9, 38.17], [0.0, 0.8, 38.17], [0.0, 0.8, 35.87], [1.64, 20.9, 35.87], [1.64, 20.92, 33.62], [0.0, 0.82, 33.47], [0.0, 0.77, 31.17], [1.64, 20.76, 31.36], [1.64, 17.81, 42.66], [0.0, 16.26, 42.87], [-0.0, 19.35, 40.46], [1.64, 17.81, 40.49], [1.64, 17.81, 38.17], [0.0, 19.35, 38.17], [0.0, 19.35, 35.87], [1.64, 17.81, 35.87], [1.64, 17.74, 33.64], [0.0, 19.33, 33.6], [0.0, 19.27, 31.42], [1.64, 17.84, 31.47], [1.64, 14.71, 42.66], [0.0, 13.17, 42.87], [-0.0, 16.26, 40.46], [1.64, 14.71, 40.49], [1.64, 14.71, 38.17], [0.0, 16.26, 38.17], [0.0, 16.26, 35.87], [1.64, 14.71, 35.87], [1.64, 14.69, 33.52], [0.0, 16.22, 33.45], [0.0, 16.36, 31.08], [1.64, 14.65, 31.11], [1.64, 11.62, 42.66], [0.0, 10.08, 42.87], [-0.0, 13.17, 40.46], [1.64, 11.62, 40.49], [1.64, 11.62, 38.17], [0.0, 13.17, 38.17], [0.0, 13.17, 35.87], [1.64, 11.62, 35.87], [1.64, 11.62, 33.54], [0.0, 13.15, 33.4], [0.0, 13.05, 31.09], [1.64, 11.57, 31.25], [1.64, 8.53, 42.66], [0.0, 6.99, 42.87], [-0.0, 10.08, 40.46], [1.64, 8.53, 40.49], [1.64, 8.53, 38.17], [0.0, 10.08, 38.17], [0.0, 10.08, 35.87], [1.64, 8.53, 35.87], [1.64, 8.53, 33.6], [0.0, 10.08, 33.5], [0.0, 9.99, 31.19], [1.64, 8.51, 31.41], [1.64, 5.44, 42.66], [0.0, 3.89, 42.87], [-0.0, 6.98, 40.46], [1.64, 5.44, 40.49], [1.64, 5.44, 38.17], [0.0, 6.99, 38.17], [0.0, 6.99, 35.87], [1.64, 5.44, 35.87], [1.64, 5.5, 33.6], [0.0, 7.01, 33.53], [0.0, 7.09, 30.97], [1.64, 5.53, 31.34]], "largest_force_eV_per_A": 0.043}, "notes_on_the_results": {"warnings": ["Alone, the slab of Al₄SiC₄ has states deep in its gap, as a face that isn't fully reconstructed does. Its bare levels, the dipole and the work may therefore be far from a real surface's, and so may the line-up where the crystals hardly bond."]}, "run_times": ["structure search with the learned potential PET-MAD and D3 (228 atoms): 567 s on 16 vCPUs (AMD EPYC).", "r²SCAN+rVV10 potentials and edges of a bulk crystal in our DFT code (18 atoms): 5 s on 16 vCPUs (AMD EPYC).", "HSE06 band edges of a bulk crystal in our DFT code (18 atoms): 8 s on 16 vCPUs (AMD EPYC).", "r²SCAN+rVV10 relaxation of a slab in our DFT code, 3 runs (84 to 228 atoms): 121 to 838 s each on 16 vCPUs (AMD EPYC).", "r²SCAN+rVV10 single point of a slab in our DFT code (228 atoms): 297 s on 60 vCPUs (Intel Xeon).", "r²SCAN+rVV10 single point of a slab in our DFT code, 2 runs (84 to 144 atoms): 57 to 89 s each on 16 vCPUs (AMD EPYC)."]}